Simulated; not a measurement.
{"material": "Pnma HfSi(110) on I4/mcm AgAuF₄(110)", "family": "metals on semiconductors and insulators", "design": {"substrate": "AgAuF4", "film": "HfSi", "fit": 1}, "method": "One abrupt interface between two stoichiometric slabs in vacuum, at 0 K, with the film strained to the substrate. Indices are on the axes of each space group's standard setting. Each crystal was relaxed beforehand in r²SCAN+rVV10 in VASP. The learned potential PET-MAD ranked its faces and endings, and with D3 chose the arrangement, and but for magnetic metals and some other magnets set the film's thinning and inner displacements and each slab's far face, which DFT holds as they are. r²SCAN+rVV10 in our DFT code (PAW, 480 eV, dipole correction) relaxed up to 6 Å on each side of the interface, and the same atoms of each slab alone, for up to three pairs of endings. The values are those of the pair with the highest work of separation less the cost of its two cuts, which is the potential's less what the bare slabs gain in DFT. Band edges are those of the unstrained bulk crystals in HSE06, plus any spin–orbit shift from r²SCAN in VASP, lined up by the atoms' potentials in each slab's middle, and followed to the interface along any field there.", "check_against_measurements": {"summary": "The barriers were compared with published measurements on 249 pairs, whatever face was measured and with a pair's two barriers related by its measured gap, and were 0.45 eV off for electrons and 0.53 for holes (root mean square), with the largest misses on wide gaps. Their differences between two substrates under one metal beat predicting none, though for electrons only narrowly without the gaps of over 5 eV, but those between two metals on one substrate didn't: they were 0.44 eV off against 0.38, though 70% of those measured at 0.2 eV or more had the right sign. The works were compared with those of 62 pairs, mostly from liquid drops on ceramics or glass and then raised by 28% (the median by which the solid metals' calculated surface energies exceed their liquids' measured surface tensions), and were 0.76 J/m² too high on average, most of all on nitrides, SiC and diamond, and their differences were worse than predicting none (1.04 against 0.54 J/m²). The dipole is unchecked. Where two metals' barriers were calculated to differ by 0.65 eV or more, the measured difference was typically a third of that, so a ranking of metals is the calculation's, and may not hold in real contacts. The 25 electron barriers that were calculated at 0.6 eV or less, with 1.5 eV or more for holes, were 0.5 eV too low on average. About a fifth of the library was added after this comparison: most of its magnets, ordered alloys and semimetals, every crystal of over 24 atoms, and those with Pr, Nd or a noble gas. Eleven electron barriers with those metals, seven of them Cr's, were then 0.77 eV off, or 0.43 without Cr on BN, which was 2.2 eV too low. Three more were stopped unfinished.", "properties": {"electron barrier": {"bar": "missed, with an error in a change of substrate of 0.63 eV, against a bar of 0.40 and 1.31 for predicting no change", "least_change_taken_as_resolved": "0.65 eV"}, "hole barrier": {"bar": "missed, with an error in a change of substrate of 0.80 eV, against a bar of 0.40 and 1.71 for predicting no change", "least_change_taken_as_resolved": "0.8 eV"}}, "failed": {"a barrier's change between two metals on one substrate": "an error of 0.44 eV, against a bar of 0.40 and 0.38 for predicting no change", "work of separation": "an error in a change of 1.04 J/m², against a bar of 0.45 and 0.54 for predicting no change"}}, "known_limit": "Against measurements of liquid metals on crystals with a gap, this method's works of separation did worse than predicting no change. They are those of ideal, clean faces, and can be many times the measured ones, above all on diamond, SiC and nitrides. Our DFT code often warns that a k-mesh, which is shifted off Γ, lacks the crystal's symmetry. For 107 bulk crystals with that warning, the HSE06 gaps were within 0.1 eV of VASP's. Its effect on the slabs is untested.", "warnings": ["Nothing tests how far the two crystals would react in time, or whether this interface could be grown. Other faces, endings or oxygen contents can give very different values."], "caution": "Some of these results are doubtful; see the notes after them.", "substrate": {"formula": "AgAuF4", "space_group": "I4/mcm", "lattice_lengths_A": [5.623, 5.623, 10.803], "face": "(110)", "cells_in_the_ending": 1, "outer_planes_before_relaxing": "Ag, F₂ at 0.6 Å, Au₂F₄ at 2.0 Å (the cut goes through a plane of Ag₂, and leaves it partly filled, with Ag)", "on_the_relaxed_bare_face": "each element's outermost atom lies at a depth of 0.0 Å for Ag, 0.2 Å for F and 1.6 Å for Au", "hse06_gap_eV": 2.3, "r2scan_rvv10_gap_without_spin_orbit_coupling_eV": 1.03, "spin_orbit_coupling_included": true, "bare_ionisation_energy_eV": 6.84, "bare_electron_affinity_eV": 4.54}, "film": {"formula": "HfSi", "space_group": "Pnma", "lattice_lengths_A": [6.853, 3.761, 5.218], "face": "(110)", "cells_in_the_ending": 1, "outer_planes_before_relaxing": "Hf, Si₂ at 0.6 Å, Hf at 1.2 Å, Hf at 1.6 Å", "on_the_relaxed_bare_face": "each element's outermost atom lies at a depth of 0.0 Å for Hf and 0.0 Å for Si", "note": "The lattice lengths are the unstrained crystal's, and the bare levels the strained film's.", "bare_work_function_eV": 3.86}, "fit": "2 cells of HfSi(110) on 2 of AgAuF₄(110), with [1-10] along [1-10], in 85.9 Å² and 200 atoms; the film is strained by +3.5% and +1.7% in the plane and −1.1% along its normal", "values": {"electron_barrier_eV": 1.2, "hole_barrier_eV": 1.1, "work_of_separation_J_per_m2": 4.18, "shortest_distance_across_A": 1.68, "interface_dipole_eV": -1.88}, "standard_errors": {}, "definitions": {"electron_barrier_eV": "The substrate's conduction edge less the Fermi level.", "hole_barrier_eV": "The Fermi level less the substrate's valence edge.", "work_of_separation_J_per_m2": "The energy to part the interface into two relaxed slabs, with the film still strained.", "shortest_distance_across_A": "The shortest distance between an atom of the substrate and one of the film.", "interface_dipole_eV": "How far joining raises the film's levels against the substrate's, from where a common vacuum level puts them."}, "search": ["the learned potential PET-MAD, with D3's dispersion, relaxed 32 placings of 2 pairs of endings, and has a work of separation of 3.95 J/m² for this one", "AgAuF₄ ends, before relaxing and in one cell of its face, in Ag, F₂ at 0.6 Å, Au₂F₄ at 2.0 Å (the cut goes through a plane of Ag₂, and leaves it partly filled, with Ag)", "HfSi ends, before relaxing and in one cell of its face, in Hf, Si₂ at 0.6 Å, Hf at 1.2 Å, Hf at 1.6 Å"], "other_endings": ["in the same DFT with HfSi ending in Si, Hf at 0.4 Å, Hf at 0.9 Å, Si₂ at 1.5 Å (the cut goes through a plane of Si₂, and leaves it partly filled, with Si), which ranks 0.74 J/m² behind: electron barrier 1.39 eV, hole barrier 0.91 eV, dipole −1.80 eV and work of separation 3.49 J/m², with a bare work function of 4.13 eV for HfSi and Si–F nearest across (its joined cell's furthest atom, of F, moved 3.22 Å; less sure, for a rearranged joined cell and the start of a reaction or of mixing)"], "bonding": "shortest distance across 1.68 Å (Si–F, the film's atom first); contacts within 1.17 times their covalent radii and 0.7 Å of both atoms' shortest: Si–F 4.7 per nm² at 1.68–1.82 Å, Hf–F 12.8 per nm² at 1.91–2.43 Å, Si–Au 1.2 per nm² at 2.30 Å, Si–Ag 2.3 per nm² at 2.36–2.57 Å, Hf–Ag 1.2 per nm² at 2.89 Å", "structure": {"cell_A": [[4.715, 6.404, 0.0], [-8.7, 6.404, 0.0], [0.0, 0.0, 50.4]], "symbols": "Ag F F Au Au F F F F F F Ag Ag F F Au Au F F F F F F Ag Ag F F Au Au F F F F F F Ag Ag F F Au Au F F F F F F Ag Ag F F Au Au F F F F F F Ag Ag F F Au Au F F F F F F Ag Ag F F Au Au F F F F F F Ag Ag F F Au Au F F F F F F Ag Ag F F Au Au F F F F F F Ag Ag F F Au Au F F F F F F Ag Ag F F Au Au F F F F F F Ag Ag F F Au Au F F F F F F Ag Hf Si Si Hf Hf Si Si Hf Hf Si Si Hf Hf Si Si Hf Hf Si Si Hf Hf Si Si Hf Hf Si Si Hf Hf Si Si Hf Hf Si Si Hf Hf Si Si Hf Hf Si Si Hf Hf Si Si Hf Hf Si Si Hf Hf Si Si Hf", "substrate_atoms": 144, "positions_from_the_learned_potential_A": [[-4.18, 7.97, 7.7], [-6.34, 7.35, 7.87], [-0.03, 2.22, 7.88], [-7.53, 8.0, 9.28], [-5.16, 11.2, 9.56], [-3.51, 6.7, 9.58], [-4.81, 9.3, 9.55], [1.65, 4.41, 9.54], [-1.27, 5.17, 9.55], [0.03, 2.29, 10.7], [-6.36, 7.32, 10.69], [0.19, 4.8, 11.42], [-4.17, 8.01, 11.55], [-4.03, 10.4, 12.14], [2.41, 5.61, 12.14], [-5.16, 11.21, 13.51], [-7.52, 8.01, 13.51], [0.89, 3.54, 13.51], [-0.52, 6.07, 13.51], [-2.75, 7.71, 13.51], [-5.58, 8.3, 13.51], [2.42, 5.62, 14.9], [-4.05, 10.39, 14.9], [-4.17, 8.01, 15.5], [0.18, 4.8, 15.5], [-6.41, 7.19, 16.1], [0.06, 2.42, 16.1], [-7.52, 8.01, 17.49], [-5.16, 11.21, 17.49], [-3.46, 6.74, 17.49], [-4.87, 9.27, 17.49], [1.6, 4.5, 17.49], [-1.23, 5.1, 17.49], [0.06, 2.42, 18.88], [-6.41, 7.19, 18.88], [0.18, 4.8, 19.48], [-4.17, 8.01, 19.48], [-4.05, 10.39, 20.08], [2.42, 5.62, 20.08], [-5.16, 11.21, 21.47], [-7.52, 8.01, 21.47], [0.89, 3.54, 21.47], [-0.52, 6.07, 21.47], [-2.75, 7.71, 21.47], [-5.58, 8.3, 21.47], [2.42, 5.62, 22.86], [-4.05, 10.39, 22.86], [-4.17, 8.01, 23.45], [0.18, 4.8, 23.45], [-6.41, 7.19, 24.05], [0.06, 2.42, 24.05], [-7.52, 8.01, 25.44], [-5.16, 11.21, 25.44], [-3.46, 6.74, 25.44], [-4.87, 9.27, 25.44], [1.6, 4.5, 25.44], [-1.23, 5.1, 25.44], [0.09, 2.44, 26.82], [-6.34, 7.24, 26.81], [0.14, 4.87, 27.65], [-4.03, 7.67, 27.6], [-3.61, 9.66, 29.87], [2.58, 5.7, 27.77], [-4.86, 10.84, 28.66], [-7.85, 7.28, 29.28], [1.19, 3.84, 29.39], [-0.29, 6.15, 30.57], [-2.22, 6.74, 28.58], [-5.72, 7.5, 31.3], [-5.66, 9.85, 31.46], [-3.25, 7.73, 31.43], [0.09, 3.17, 31.08], [2.53, 7.97, 7.7], [0.37, 7.35, 7.87], [-2.03, 8.62, 7.88], [-0.82, 8.0, 9.28], [-3.17, 4.79, 9.56], [3.2, 6.7, 9.58], [-2.82, 2.89, 9.55], [-5.06, 4.41, 9.54], [-3.26, 11.57, 9.55], [-1.96, 8.7, 10.7], [0.34, 7.32, 10.69], [-6.52, 4.8, 11.42], [-2.18, 1.6, 11.55], [-2.04, 4.0, 12.14], [-4.3, 5.61, 12.14], [-3.17, 4.8, 13.51], [-0.81, 8.01, 13.51], [-1.1, 9.95, 13.51], [-7.23, 6.07, 13.51], [-0.76, 1.3, 13.51], [1.12, 8.3, 13.51], [-4.29, 5.62, 14.9], [-2.06, 3.98, 14.9], [2.54, 8.01, 15.5], [-6.52, 4.8, 15.5], [0.3, 7.19, 16.1], [-1.93, 8.83, 16.1], [-0.81, 8.01, 17.49], [-3.17, 4.8, 17.49], [3.25, 6.74, 17.49], [-2.88, 2.86, 17.49], [-5.11, 4.5, 17.49], [-3.23, 11.51, 17.49], [-1.93, 8.83, 18.88], [0.3, 7.19, 18.88], [-6.52, 4.8, 19.48], [-2.17, 1.6, 19.48], [-2.06, 3.98, 20.08], [-4.29, 5.62, 20.08], [-3.17, 4.8, 21.47], [-0.81, 8.01, 21.47], [-1.1, 9.95, 21.47], [-7.23, 6.07, 21.47], [-0.76, 1.3, 21.47], [1.12, 8.3, 21.47], [-4.29, 5.62, 22.86], [-2.06, 3.98, 22.86], [2.54, 8.01, 23.45], [-6.52, 4.8, 23.45], [0.3, 7.19, 24.05], [-1.93, 8.83, 24.05], [-0.81, 8.01, 25.44], [-3.17, 4.8, 25.44], [3.25, 6.74, 25.44], [-2.88, 2.86, 25.44], [-5.11, 4.5, 25.44], [-3.23, 11.51, 25.44], [-1.98, 8.87, 26.75], [0.24, 7.2, 26.89], [-2.16, 11.21, 27.43], [2.55, 7.99, 27.41], [-3.29, 3.54, 28.05], [-6.15, 6.16, 29.32], [-3.01, 4.5, 29.72], [-0.77, 8.09, 29.78], [-1.09, 9.99, 29.03], [-3.88, 11.68, 31.35], [-0.85, 1.96, 29.42], [2.23, 6.48, 30.23], [-2.63, 5.42, 31.54], [-2.39, 2.03, 31.95], [-5.64, 4.64, 31.02], [-0.89, 9.04, 42.7], [0.76, 6.77, 42.65], [-3.91, 4.61, 42.39], [-2.32, 2.4, 41.76], [-1.56, 5.64, 41.33], [0.11, 3.44, 41.11], [-0.05, 7.76, 40.61], [1.69, 5.49, 40.24], [-4.53, 3.95, 39.74], [1.96, 8.04, 39.28], [-2.92, 6.02, 39.05], [-1.27, 3.81, 38.65], [-0.53, 6.99, 38.1], [1.1, 4.78, 37.71], [-3.74, 2.78, 37.42], [2.73, 6.85, 37.02], [-3.48, 5.33, 36.51], [-1.72, 3.02, 36.09], [-1.88, 7.4, 35.76], [-0.24, 5.22, 35.44], [0.48, 8.43, 34.9], [2.11, 6.23, 34.51], [-2.65, 4.14, 34.17], [-1.04, 1.9, 33.65], [-2.42, 6.71, 33.12], [-0.47, 4.52, 32.95], [-0.72, 8.96, 32.43], [1.23, 6.68, 31.83], [3.46, 5.84, 42.7], [-3.59, 9.97, 42.65], [0.44, 1.41, 42.39], [-6.67, 5.6, 41.76], [-5.91, 8.84, 41.33], [-4.24, 6.64, 41.11], [-4.4, 10.97, 40.61], [-2.66, 8.69, 40.24], [-0.18, 0.75, 39.74], [-2.39, 11.24, 39.28], [1.43, 2.81, 39.05], [-5.62, 7.01, 38.65], [-4.88, 10.2, 38.1], [-3.25, 7.99, 37.71], [-8.1, 5.99, 37.44], [-1.63, 10.05, 36.97], [0.86, 2.12, 36.51], [-6.09, 6.25, 36.1], [2.47, 4.19, 35.83], [-4.61, 8.38, 35.3], [-3.86, 11.53, 34.95], [-2.24, 9.34, 34.36], [-7.15, 7.32, 34.13], [-5.28, 4.94, 33.93], [2.05, 3.65, 33.28], [-5.22, 7.27, 32.82], [3.76, 5.83, 32.65], [-3.59, 9.68, 31.96]], "relaxed_positions_A": [[-4.18, 7.97, 7.7], [-6.34, 7.35, 7.87], [-0.03, 2.22, 7.88], [-7.53, 8.0, 9.28], [-5.16, 11.2, 9.56], [-3.51, 6.7, 9.58], [-4.81, 9.3, 9.55], [1.65, 4.41, 9.54], [-1.27, 5.17, 9.55], [0.03, 2.29, 10.7], [-6.36, 7.32, 10.69], [0.19, 4.8, 11.42], [-4.17, 8.01, 11.55], [-4.03, 10.4, 12.14], [2.41, 5.61, 12.14], [-5.16, 11.21, 13.51], [-7.52, 8.01, 13.51], [0.89, 3.54, 13.51], [-0.52, 6.07, 13.51], [-2.75, 7.71, 13.51], [-5.58, 8.3, 13.51], [2.42, 5.62, 14.9], [-4.05, 10.39, 14.9], [-4.17, 8.01, 15.5], [0.18, 4.8, 15.5], [-6.41, 7.19, 16.1], [0.06, 2.42, 16.1], [-7.52, 8.01, 17.49], [-5.16, 11.21, 17.49], [-3.46, 6.74, 17.49], [-4.87, 9.27, 17.49], [1.6, 4.5, 17.49], [-1.23, 5.1, 17.49], [0.06, 2.42, 18.88], [-6.41, 7.19, 18.88], [0.18, 4.8, 19.48], [-4.17, 8.01, 19.48], [-4.05, 10.39, 20.08], [2.42, 5.62, 20.08], [-5.16, 11.21, 21.47], [-7.52, 8.01, 21.47], [0.89, 3.54, 21.47], [-0.52, 6.07, 21.47], [-2.75, 7.71, 21.47], [-5.58, 8.3, 21.47], [2.42, 5.62, 22.86], [-4.05, 10.39, 22.86], [-4.17, 8.01, 23.45], [0.18, 4.8, 23.45], [-6.41, 7.19, 24.05], [0.06, 2.42, 24.05], [-7.52, 8.01, 25.44], [-5.16, 11.21, 25.44], [-3.46, 6.74, 25.44], [-4.87, 9.27, 25.44], [1.6, 4.5, 25.44], [-1.23, 5.1, 25.44], [0.07, 2.41, 26.81], [-6.32, 7.21, 26.77], [0.29, 4.78, 27.52], [-4.19, 8.14, 27.49], [-3.43, 9.89, 29.92], [2.54, 5.69, 27.84], [-4.71, 10.99, 28.63], [-7.79, 7.18, 29.08], [1.31, 3.58, 29.29], [0.6, 6.4, 29.91], [-2.7, 7.35, 29.02], [-6.53, 8.01, 31.56], [-5.57, 10.12, 31.54], [-4.13, 7.93, 31.55], [-0.18, 3.45, 30.77], [2.53, 7.97, 7.7], [0.37, 7.35, 7.87], [-2.03, 8.62, 7.88], [-0.82, 8.0, 9.28], [-3.17, 4.79, 9.56], [3.2, 6.7, 9.58], [-2.82, 2.89, 9.55], [-5.06, 4.41, 9.54], [-3.26, 11.57, 9.55], [-1.96, 8.7, 10.7], [0.34, 7.32, 10.69], [-6.52, 4.8, 11.42], [-2.18, 1.6, 11.55], [-2.04, 4.0, 12.14], [-4.3, 5.61, 12.14], [-3.17, 4.8, 13.51], [-0.81, 8.01, 13.51], [-1.1, 9.95, 13.51], [-7.23, 6.07, 13.51], [-0.76, 1.3, 13.51], [1.12, 8.3, 13.51], [-4.29, 5.62, 14.9], [-2.06, 3.98, 14.9], [2.54, 8.01, 15.5], [-6.52, 4.8, 15.5], [0.3, 7.19, 16.1], [-1.93, 8.83, 16.1], [-0.81, 8.01, 17.49], [-3.17, 4.8, 17.49], [3.25, 6.74, 17.49], [-2.88, 2.86, 17.49], [-5.11, 4.5, 17.49], [-3.23, 11.51, 17.49], [-1.93, 8.83, 18.88], [0.3, 7.19, 18.88], [-6.52, 4.8, 19.48], [-2.17, 1.6, 19.48], [-2.06, 3.98, 20.08], [-4.29, 5.62, 20.08], [-3.17, 4.8, 21.47], [-0.81, 8.01, 21.47], [-1.1, 9.95, 21.47], [-7.23, 6.07, 21.47], [-0.76, 1.3, 21.47], [1.12, 8.3, 21.47], [-4.29, 5.62, 22.86], [-2.06, 3.98, 22.86], [2.54, 8.01, 23.45], [-6.52, 4.8, 23.45], [0.3, 7.19, 24.05], [-1.93, 8.83, 24.05], [-0.81, 8.01, 25.44], [-3.17, 4.8, 25.44], [3.25, 6.74, 25.44], [-2.88, 2.86, 25.44], [-5.11, 4.5, 25.44], [-3.23, 11.51, 25.44], [-1.97, 8.86, 26.76], [0.25, 7.18, 26.86], [-1.95, 11.13, 27.52], [2.48, 7.99, 27.43], [-2.02, 3.89, 27.86], [-5.91, 6.31, 29.31], [-2.5, 4.73, 29.56], [-1.42, 8.06, 30.53], [-0.73, 9.89, 29.15], [-3.57, 12.02, 31.24], [-0.91, 1.67, 29.46], [2.78, 6.03, 31.26], [-3.12, 5.65, 31.29], [-2.64, 1.96, 31.79], [-5.54, 4.78, 30.98], [-1.15, 8.99, 42.62], [0.5, 6.71, 42.56], [-4.17, 4.55, 42.3], [-2.58, 2.34, 41.67], [-1.81, 5.58, 41.25], [-0.14, 3.38, 41.02], [-0.31, 7.71, 40.52], [1.44, 5.43, 40.15], [-4.79, 3.9, 39.66], [1.7, 7.98, 39.2], [-3.17, 5.96, 38.97], [-1.53, 3.75, 38.57], [-0.79, 6.94, 38.01], [0.84, 4.73, 37.62], [-4.0, 2.74, 37.34], [2.46, 6.82, 36.88], [-3.69, 5.29, 36.43], [-1.97, 3.02, 35.98], [-2.11, 7.33, 35.65], [-0.43, 5.17, 35.33], [0.27, 8.42, 34.83], [1.93, 6.17, 34.26], [-2.9, 4.21, 34.01], [-1.28, 2.0, 33.6], [-2.53, 6.76, 32.96], [-0.77, 4.56, 32.77], [-0.81, 9.11, 32.48], [0.8, 6.79, 31.77], [3.2, 5.78, 42.62], [-3.85, 9.92, 42.56], [0.18, 1.35, 42.3], [-6.93, 5.54, 41.67], [-6.16, 8.79, 41.25], [-4.49, 6.58, 41.02], [-4.66, 10.91, 40.52], [-2.91, 8.63, 40.15], [-0.44, 0.7, 39.66], [-2.65, 11.18, 39.2], [1.18, 2.76, 38.97], [-5.88, 6.95, 38.57], [-5.14, 10.14, 38.01], [-3.51, 7.93, 37.62], [-8.38, 5.93, 37.35], [-1.89, 10.01, 36.89], [0.62, 2.09, 36.43], [-6.35, 6.23, 36.04], [2.23, 4.13, 35.67], [-4.84, 8.32, 35.18], [-4.1, 11.5, 34.83], [-2.44, 9.33, 34.3], [-7.44, 7.28, 34.09], [-5.57, 5.05, 33.85], [1.77, 3.41, 33.12], [-5.45, 7.31, 32.64], [4.04, 6.16, 32.44], [-3.55, 9.98, 31.93]], "largest_force_eV_per_A": 0.025}, "notes_on_the_results": {"warnings": ["AgAuF₄'s bare levels, and so the dipole, are those of its partly filled plane, and may be far from a real surface's. So may the line-up, where the crystals hardly bond.", "The joined cell has rearranged, moving an atom of F in AgAuF₄ by 3.4 Å, and another search could end elsewhere.", "The crystals have begun to react or mix, and the values include that. These atoms have lost at least half of their shortest bonds to their own crystal, and are bonded to the other: 3 F of AgAuF₄ (from Au to Hf), 4 F of AgAuF₄ (from Au to Si) and 1 Au of AgAuF₄ (from F to Si)."]}, "run_times": ["structure search with the learned potential PET-MAD and D3 (200 atoms): 628 s on 16 vCPUs (AMD EPYC).", "r²SCAN+rVV10 potentials and edges of a bulk crystal in our DFT code (12 atoms): 5 s on 16 vCPUs (AMD EPYC).", "HSE06 band edges of a bulk crystal in our DFT code (12 atoms): 8 s on 16 vCPUs (AMD EPYC).", "r²SCAN+rVV10 relaxation of a slab in our DFT code, 5 runs (56 to 200 atoms): 75 to 2,164 s each on 16 vCPUs (Intel Xeon).", "r²SCAN+rVV10 single point of a slab in our DFT code, 2 runs (200 atoms): 304 to 399 s each on 60 vCPUs (AMD EPYC, Intel Xeon).", "r²SCAN+rVV10 single point of a slab in our DFT code, 3 runs (56 to 144 atoms): 95 to 279 s each on 16 vCPUs (Intel Xeon)."]}